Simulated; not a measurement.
{"formula": "Ca4GeSi", "space_group": "R-3m", "property": "Seebeck coefficient against doping and temperature", "of": {"carriers": "holes"}, "method": {"name": "Boltzmann equation at a constant relaxation time, on HSE06's bands with spin–orbit coupling", "program": "The DFT code and BoltzTraP2 26.3.1", "known_error": "In our tests on 16 doped crystals with gaps under 1 eV in r²SCAN, it missed 66 measured coefficients by 20 μV/K in the median, and nine in ten by under 70. Our tests had bands that were fitted to HSE06's levels at fewer k-points. Our checks add no k-points between the lines that a note describes, so a value can occasionally be off by several times what they show, above all where many bands cross near an edge, as in a supercell."}, "notes": ["Each mass is that of one parabolic band with as many holes and the same conductivity or Seebeck coefficient. Those are of the holes alone, and count the undoped crystal's own among them.", "The values without an axis are for grains of all orientations side by side.", "While one sign of carrier conducts, the coefficient depends on how the relaxation time changes with energy, and not on its length. The second set of values has scattering in proportion to the density of states, which in doped crystals missed measurements by more, nearly always falling short, and sometimes had the wrong sign.", "Doping only moves the Fermi level in the static crystal's bands, which is crude at 10²¹ per cm³. Phonon drag and polarons are left out, and whether the crystal can be so doped or so heated isn't calculated."], "caution": "Some of these results are doubtful; see the notes after them.", "values": {"net_doping_per_cm3": [1e+18, 1e+19, 1e+20, 1e+21], "seebeck_coefficient_microvolt_per_K": {"300 K": [831, 633, 435, 240], "600 K": [874, 694, 496, 298], "900 K": [-354, 501, 524, 328]}, "seebeck_coefficient_with_scattering_by_density_of_states_microvolt_per_K": {"300 K": [724, 526, 332, 170], "600 K": [288, 673, 484, 296], "900 K": [-550, -482, 481, 367]}, "seebeck_coefficient_by_axis_microvolt_per_K": {"a": {"300 K": [826, 627, 429, 234], "600 K": [871, 691, 493, 295], "900 K": [-350, 503, 522, 326]}, "c": {"300 K": [846, 648, 450, 253], "600 K": [879, 701, 503, 304], "900 K": [-362, 496, 527, 331]}}, "conductivity_over_relaxation_time_1e18_per_ohm_m_s": {"300 K": [0.0081, 0.081, 0.81, 7.8], "600 K": [0.0068, 0.067, 0.67, 6.6], "900 K": [0.069, 0.075, 0.62, 6.2]}, "conductivity_over_relaxation_time_by_axis_1e18_per_ohm_m_s": {"a": {"300 K": [0.0087, 0.087, 0.87, 8.2], "600 K": [0.007, 0.069, 0.69, 6.8], "900 K": [0.069, 0.076, 0.64, 6.3]}, "c": {"300 K": [0.007, 0.07, 0.7, 6.9], "600 K": [0.0064, 0.063, 0.63, 6.2], "900 K": [0.069, 0.072, 0.6, 5.9]}}, "undoped_seebeck_coefficient_microvolt_per_K": {"600 K": -658, "900 K": -445}, "undoped_seebeck_coefficient_with_scattering_by_density_of_states_microvolt_per_K": {"600 K": -798, "900 K": -526}, "undoped_seebeck_coefficient_by_axis_microvolt_per_K": {"a": {"600 K": -652, "900 K": -442}, "c": {"600 K": -669, "900 K": -450}}, "undoped_conductivity_over_relaxation_time_1e18_per_ohm_m_s": {"600 K": 0.0022, "900 K": 0.089}, "undoped_conductivity_over_relaxation_time_by_axis_1e18_per_ohm_m_s": {"a": {"600 K": 0.0022, "900 K": 0.089}, "c": {"600 K": 0.0022, "900 K": 0.088}}, "undoped_carriers_of_each_sign_per_cm3": {"600 K": 3.2e+16, "900 K": 1.4e+18}, "fermi_level_below_the_valence_band_top_eV": {"300 K": [-0.18, -0.12, -0.06, 0.01], "600 K": [-0.42, -0.3, -0.18, -0.06], "900 K": [-0.62, -0.49, -0.31, -0.13]}, "conductivity_mass_in_electron_masses": {"300 K": [3.5, 3.5, 3.5, 3.6], "600 K": [4.2, 4.2, 4.2, 4.3], "900 K": [4.5, 4.5, 4.5, 4.6]}, "seebeck_mass_in_electron_masses": {"300 K": [14, 14, 14, 13], "600 K": [11, 11, 11, 11], "900 K": [9.3, 9.3, 9.3, 9.1]}, "highest_power_factor_over_relaxation_time_1e10_W_per_m_K2_s": {"300 K": 45, "600 K": 59, "900 K": 66}, "doping_at_that_power_factor_per_cm3": {"300 K": 1e+21, "600 K": 1e+21, "900 K": 1e+21}, "seebeck_coefficient_at_that_power_factor_microvolt_per_K": {"300 K": 240, "600 K": 298, "900 K": 328}, "gap_of_these_bands_eV": 0.98}, "structure": {"cell": {"a": 5.068, "c": 24.827}, "sites": [["Ca", "6c", 0, 0, 0.1251], ["Ca", "6c", 0, 0, 0.3751], ["Ge", "3a", 0, 0, 0], ["Si", "3b", 0, 0, 0.5]], "relaxed_in": "r²SCAN", "starting_structure": "a guess, made by putting other elements into another crystal's structure, and relaxing or resizing it with learned potentials"}, "ground_state": {"method": "r²SCAN", "program": "dft", "energy_above_hull_meV_per_atom": 0, "magnetic_order": "none"}, "notes_on_the_results": {"notes": ["HSE06's levels were calculated at every k-point. A rough fit to them, from r²SCAN's bands, served only to choose the first of those k-points.", "The bands have a gap of 0.98 eV, against a gap of 0.77 eV in r²SCAN with spin–orbit coupling.", "Within 0.3 eV of their top, the valence bands have maxima at the zone-boundary point k = (0, 0.5, 1) (3 valleys), at Γ (one valley, 0.01 eV lower), at the zone-boundary point k = (0, 0.5, 1) (3 valleys, 0.06 eV lower), at Γ (one valley, 0.08 eV lower) and further off at other points. Here k is in the reciprocal axes of the conventional cell. Valleys with a barrier of under 15 meV between them count as one. Where two bands cross, the interpolation can make the crossing look like a valley.", "The sums count the calculated bands' states within 1.2 eV of the band edges, with BoltzTraP2's limit on the Fermi function's argument (fd._FD_XMAX) set to 60. For the second set, our script finds the mean squared velocity at each energy in bins of 0.005 meV, on up to eight randomly shifted k-meshes.", "BoltzTraP2 interpolated the bands from 1,433 k-points that symmetry leaves distinct, and misses further points near the edges by about 1 meV. The crystal's lattice planes lie up to 8.3 Å apart, so each k-point near a band edge was put on a line of 16 across the zone, at right angles to those planes. As a check, the sums were repeated with lines of half as many, and with a Fourier series that is smoother from one line to the next, each time with other random shifts. That changes the given tables of Seebeck coefficients and conductivities by 2% or less, with a coefficient's size taken as at least 86 μV/K and at most 500.", "The undoped crystal's own electrons and holes change the coefficient by 10 μV/K or more up to 10¹⁸ per cm³ at 600 K and up to 10¹⁹ at 900 K, and the second set's often at heavier doping and lower temperature too. Those values, of which some even have their sign reversed, hang on the gap, and on giving electrons and holes the same relaxation time.", "The undoped values hang on the gap, and the coefficient above all on the assumption that electrons and holes have the same relaxation time. At 600 K they hold only for a perfect crystal, since a real one's defects can outnumber so few carriers. At 300 K so few carriers cross the gap that they aren't given.", "The highest power factor is sought among the dopings of 10¹⁷ to 10²¹ per cm³ that give the coefficient the carriers' own sign, and leave the Fermi level within 0.5 eV of the gap. At 300, 600 and 900 K it is still rising at one of those limits.", "The remaining notes are on the crystal's structure and ground state.", "At its size, the gap in r²SCAN is typically 20 to 40% too narrow, by our tests, and can be under half the real one."]}, "run_times": {"this_property": ["r²SCAN+SOC single point with band energies, 5 runs (6 atoms, 108 k-points): from 8 s (bands at 32 k-points) to 20 s (bands at 155 k-points) on 16 vCPUs, summing to 57 s.", "r²SCAN+SOC single point with band energies (6 atoms, 108 k-points, bands at 8 k-points): 12 s on 4 vCPUs (AMD EPYC).", "Gaussian-process model of a hybrid's correction to the bands, 4 runs: 1 to 2 s each on 4 vCPUs, summing to 6 s.", "HSE06+SOC single point with band energies, 3 runs (6 atoms, 32 k-points, light settings): from 65 s (bands at 20 k-points) to 84 s (bands at 28 k-points) on 16 vCPUs (AMD EPYC), summing to 3.7 min.", "HSE06+SOC single point with band energies, 6 runs (6 atoms, 32 k-points, light settings): from 4.4 min (bands at 43 k-points) to 22 min (bands at 283 k-points) on 16 vCPUs (Intel Xeon), summing to 80 min.", "BoltzTraP2, band interpolation and Boltzmann transport, 3 runs (6 atoms, 7 bands): from 16 s (725 irreducible k-points) to 32 s (1,433 irreducible k-points) on 4 vCPUs (AMD EPYC), summing to 73 s.", "BoltzTraP2, band interpolation and search for valleys (6 atoms, 7 bands, 295 irreducible k-points): 5 s on 4 vCPUs (AMD EPYC).", "Together these used 23 vCPU-hours."]}}